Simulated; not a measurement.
{"property": "local vibrational modes of a defect", "host": "monoclinic ZrO₂", "formula": "ZrO2", "defect": "C on a site of O paired with Ge on a site of Zr", "symbol": "C_O–Ge_Zr", "charge": "+4", "space_group_of_the_host": "P2_1/c", "series": ["Local modes of C on a site of O paired with another defect, in monoclinic ZrO₂", "Local modes of C_O–Ge_Zr in monoclinic ZrO₂, by charge", "Local modes of C_O–Ge_Zr(+4) across hosts"], "method": "Every value is calculated by DFT, and not measured, in the plane-wave PAW program VASP 6.6.1, and is in the meta-GGA r²SCAN unless it's under another method's name. The cell has 72 sites, on the lattice of r²SCAN in our DFT code, with one mean-value k-point, a cutoff of 500 eV and the PAW files C_GW_new, Ge_d, O_GW_new and Zr_sv_GW. Its charge has a uniform background, and its forces no correction for that. Each run began with a rough one in PBEsol, from neutral atoms, whose mismatch in charge can set off a BRMIX warning there. The form and spin that it starts from were the lowest at this charge in HSE06, in a search of many sites, shapes and spins in our DFT code, on an earlier build, in which this charge is stable for some Fermi levels. That leaves out states whose carrier spreads into the host's bands. Such a search misses a lower form in about 4% of cases. r²SCAN relaxed that start, and moved the light atom (C#1) by ±0.02 Å along three axes. The other force constants began as the perfect supercell's in r²SCAN, with guessed springs for new bonds. Those that a local mode needs were then calculated, by further moves along it, until at least 95% of it lay along calculated moves. That analysis is by our own code. To compare methods, the screened hybrid HSE06 and the GGAs PBEsol and RPBE were each set to relax the defect in that cell, and to move it there along the highest of those modes, up to three (only the highest of a degenerate set), allowing for a small change in their shape. All keep that one lattice. Each method's own would change its values. There is no dispersion term, spin–orbit coupling, temperature or zero-point expansion of the lattice.", "lab_check": "For modes of heavier atoms, r²SCAN passed a check against 45 measured lines in semiconductors, with none in an oxide. It found no mode for one. Its harmonic values of the rest were 2.0% off on average and 9% at worst, and its changes between defects in one host were 8% off, with the right sign in 269 of the 270 that were over 3%. HSE06 was about 2% off, and PBEsol and RPBE 3 to 4% too low. Over both H and heavier atoms, 45 isotope shifts were 4.6% off. Most of the measured lines were read in abstracts, reviews and tables, and no mode in a gap of the host's bands was among them.", "known_error": "In 95 defects in oxides, nitrides and other crystals with wide gaps, a cell of about twice this size changed local modes by 0.5% on average and 2.6% at most, but for one that relaxed otherwise. A 2×2×2 k-mesh changed those of about 120 defects by 0.2% on average and 3% at most. Harder PAW files at 950 eV changed 115 defects' modes by 0.5% on average and 7% at most. Moving every atom changed three defects' by at most 0.2%. A mode near a band's edge can count as local in one cell and not in another, and one can be missed if it's weakly localised, above all in a gap, or if it lies mostly on a displaced neighbour. Under 1,000 cm⁻¹ HSE06's values, which come from its forces, are now and then rough. ", "definitions": "A local mode here lies outside the perfect crystal's phonon bands (over 1% above their top, or in a gap and 2.5% clear of them), and has at least 30% of its kinetic energy on the light atoms and their neighbours. The defect's other atoms may have modes of their own, which are given apart, and only where they were calculated and lie over 2% above the bands. The point group is that of the atoms within about 3 Å of the defect, to 0.05 Å. Modes that it makes degenerate are given as one, at their mean, since the cell's shape and its k-points can split them, and can lower the point group too. Wavenumbers are harmonic unless they're called anharmonic, and are for each element's commonest isotope. Whether a mode shows in infrared absorption or Raman scattering isn't calculated. A light atom's force constants and own wavenumbers are with every other atom held, along its three principal axes, and aren't lines of a spectrum. Its quartiles are those of the wavenumbers among which its kinetic energy along that axis is shared once all atoms move. Inside the host's bands these are rough, since they rest mostly on the perfect crystal's force constants, and are no sharp lines. A small v is a vacancy.", "structure_in_r²SCAN": {"shape": "One C lies between the sites, with 2 O at 1.26 to 1.28 Å, 1 Ge at 1.89 Å and 1 Zr at 2.61 Å. One Ge lies 0.83 Å from a 7-fold site of Zr, with 4 O at 1.81 to 1.96 Å and 1 C at 1.89 Å. A 3-fold site of O is empty, 1.95 Å from the C and 2.65 Å from the Ge. Those two atoms are 1.89 Å apart.", "point_group": "C1", "atoms_Å": {"C#1": "0.000 0.000 0.000", "O#2": "-0.924 0.807 0.279", "O#3": "-0.112 -0.768 -1.020", "Ge#4": "1.748 0.177 0.694", "Zr#5": "-1.813 0.527 -1.797"}, "largest_force_left_eV/Å": 0.005}, "electrons_in_r²SCAN": {"net_spin_μB": 0, "least_gap_within_one_spin_at_the_k_point_eV": 3.47, "energies_of_other_net_spins_above_it_unrelaxed_eV": {"2 μB": 3.46}}, "top_of_the_host's_phonon_bands_in_r²SCAN": "806 cm⁻¹, from the force constants of a perfect cell of 144 sites. Those lack the long-range field of the longest longitudinal optical waves, which may lie higher, or in a gap. Without that field a gap among the optical bands can also close, and a mode in it then isn't listed.", "local_modes": [{"r²SCAN_wavenumber_cm⁻¹": 1524, "degeneracy": 1, "lies": "89% above the host's phonon bands", "motion": "It mainly stretches O#2–C#1.", "shares_of_its_kinetic_energy": {"C#1": 0.65, "O#2": 0.34}, "moves_for_a_longest_of_1": {"C#1": "0.82 -0.56 -0.11", "O#2": "-0.47 0.40 0.13", "O#3": "-0.04 0.04 0.00"}, "changes_of_bonds_with_those_moves": {"C#1–O#2": 1.62, "C#1–O#3": -0.37, "C#1–Ge#4": -0.69, "C#1–Zr#5": 0.61}, "isotopes_in_r²SCAN": [{"change": "¹³C in place of ¹²C at C#1", "wavenumber_cm⁻¹": 1486, "shift_cm⁻¹": -38.4}, {"change": "¹⁸O in place of ¹⁶O at O#2", "wavenumber_cm⁻¹": 1496, "shift_cm⁻¹": -28.8}], "by_method_cm⁻¹": {"r²SCAN": 1524, "HSE06": 1576, "PBEsol": 1508, "RPBE": 1496}, "methods'_range_as_%_of_their_mean": 5.2}, {"r²SCAN_wavenumber_cm⁻¹": 1408, "degeneracy": 1, "lies": "75% above the host's phonon bands", "motion": "It mainly stretches O#3–C#1.", "shares_of_its_kinetic_energy": {"C#1": 0.65, "O#3": 0.34}, "moves_for_a_longest_of_1": {"C#1": "0.39 0.47 0.79", "O#2": "-0.07 0.01 -0.05", "O#3": "-0.10 -0.36 -0.50"}, "changes_of_bonds_with_those_moves": {"C#1–O#2": -0.14, "C#1–O#3": 1.57, "C#1–Ge#4": -0.73, "C#1–Zr#5": 0.73}, "isotopes_in_r²SCAN": [{"change": "¹³C in place of ¹²C at C#1", "wavenumber_cm⁻¹": 1372, "shift_cm⁻¹": -35.4}, {"change": "¹⁸O in place of ¹⁶O at O#3", "wavenumber_cm⁻¹": 1381, "shift_cm⁻¹": -26.2}], "by_method_cm⁻¹": {"r²SCAN": 1408, "HSE06": 1465, "PBEsol": 1395, "RPBE": 1377}, "methods'_range_as_%_of_their_mean": 6.2}, {"r²SCAN_wavenumber_cm⁻¹": 886, "degeneracy": 1, "lies": "10% above the host's phonon bands", "shares_of_its_kinetic_energy": {"O#3": 0.4, "O#2": 0.35, "C#1": 0.21}, "moves_for_a_longest_of_1": {"C#1": "-0.77 -0.02 -0.33", "O#2": "-0.34 0.69 0.54", "O#3": "0.52 -0.70 -0.49", "Ge#4": "0.09 0.01 0.04"}, "changes_of_bonds_with_those_moves": {"C#1–O#2": 0.33, "C#1–O#3": 0.41, "C#1–Ge#4": 0.94, "C#1–Zr#5": -0.77}, "isotopes_in_r²SCAN": [{"change": "¹³C in place of ¹²C at C#1", "wavenumber_cm⁻¹": 878, "shift_cm⁻¹": -7.8}], "by_method_cm⁻¹": {"r²SCAN": 886, "HSE06": 899, "PBEsol": 860, "RPBE": 859}, "methods'_range_as_%_of_their_mean": 4.6}], "light_atoms_in_r²SCAN": [{"atom": "C#1", "neighbours_Å": {"O#2": 1.258, "O#3": 1.282, "Ge#4": 1.889, "Zr#5": 2.607}, "principal_axes": [{"axis": "-0.89 0.46 -0.02", "force_constant_eV/Å²": 71.8, "own_wavenumber_cm⁻¹": 1275, "quartiles_cm⁻¹": [890, 1520, 1520]}, {"axis": "0.26 0.55 0.79", "force_constant_eV/Å²": 61.4, "own_wavenumber_cm⁻¹": 1179, "quartiles_cm⁻¹": [530, 1410, 1410]}, {"axis": "0.38 0.70 -0.61", "force_constant_eV/Å²": 12.6, "own_wavenumber_cm⁻¹": 534, "quartiles_cm⁻¹": [540, 570, 600]}]}], "bonds_by_method_Å": {"mean from C#1 to O#2 and O#3": {"r²SCAN": 1.27, "HSE06": 1.263, "PBEsol": 1.274, "RPBE": 1.279}}, "host_crystal": {"primitive_cell_Å": ["5.1534 0.0000 -0.0098", "0.0000 5.2249 0.0000", "-0.8617 0.0000 5.2606"], "supercell_matrices": {"72 sites": [[-1, 1, 1], [-1, -1, 1], [1, 0, 2]]}}, "run_times": ["r²SCAN relaxation, force constants and local modes, in VASP, in the small cell (72 atoms): 2,157 s on 16 vCPUs (AMD EPYC).", "HSE06 relaxation and displacements, in VASP, in the small cell (72 atoms): 4,518 s on 32 vCPUs (Intel Xeon).", "PBEsol relaxation and displacements, in VASP, in the small cell (72 atoms): 540 s on 16 vCPUs (AMD EPYC).", "RPBE relaxation and displacements, in VASP, in the small cell (72 atoms): 924 s on 16 vCPUs (AMD EPYC).", "r²SCAN single point at another spin, in VASP, in the small cell (72 atoms): 261 s on 16 vCPUs (AMD EPYC)."]}